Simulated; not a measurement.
{"formula": "SrPd2Sb", "space_group": "Pna2_1", "property": "Bader charges", "method": {"name": "r²SCAN, with Bader's analysis of the density", "program": "our DFT code", "known_error": "In our tests on over 100 crystals, our DFT code's and VASP's mean charges of an element differed by 0.01 e in the median, and by about 0.3 e at most, in perchlorates, where our DFT code's match a calculation with all the electrons."}, "notes": ["A Bader charge is not an oxidation state: in a salt it's usually smaller, and in an alloy it also counts how the atoms share the space.", "Our own script averages the atoms' charges, and gives any maximum of the density on a bond between two like atoms of a non-metal or metalloid to those atoms.", "Electrons between the atoms, as in an electride, count as an atom's unless the density has a maximum there.", "The values leave out spin–orbit coupling."], "structure": {"cell": {"a": 7.734, "b": 6.411, "c": 7.198}, "sites": [["Sr", "4a", -0.0013, 0.1493, 0], ["Pd", "4a", 0.1499, 0.6333, 0.1487], ["Pd", "4a", 0.1775, 0.5301, 0.763], ["Sb", "4a", 0.1405, 0.3491, 0.425]], "relaxed_in": "r²SCAN", "starting_structure": "a guess, made by putting other elements into another crystal's structure, and relaxing or resizing it with learned potentials"}, "values": {"mean_charges_e": {"Sr": 1.4, "Pd": -0.63, "Sb": -0.14}, "mean_basin_volumes_Å3": {"Sr": 18.8, "Pd": 22.6, "Sb": 25.3}}, "ground_state": {"method": "r²SCAN", "program": "our DFT code", "energy_above_hull_meV_per_atom": 0, "magnetic_order": "none"}, "notes_on_the_results": {"notes": ["The remaining notes are on the crystal's structure and ground state.", "An estimate puts this formula's other structure higher. It rests on a stored DFT result in our DFT code's r²SCAN+rVV10, shifted by a fit to the scale of our DFT code's r²SCAN. Only the shift depends on a structure that a learned potential relaxed."]}, "run_times": {"this_property": ["Our DFT code, r²SCAN single point with Bader charges (16 atoms, 240 k-points): 33 s on 16 vCPUs (Intel Xeon)."]}}